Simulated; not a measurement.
{"material": "C2/m As₂Te₃(001) on P6₃/mmc InSe(0001)", "family": "junctions of semiconductors and insulators", "design": {"substrate": "InSe", "film": "As2Te3", "fit": 1}, "method": "One abrupt interface between two stoichiometric slabs in vacuum, at 0 K, with the film strained to the substrate. Indices are on the axes of each space group's standard setting. Each crystal was relaxed beforehand in r²SCAN+rVV10 in VASP. The learned potential PET-MAD ranked its faces and endings, and with D3 chose the arrangement, and but for magnetic metals and some other magnets set the film's thinning and inner displacements and each slab's far face, which DFT holds as they are. r²SCAN+rVV10 in our DFT code (PAW, 480 eV, dipole correction) relaxed up to 6 Å on each side of the interface, and the same atoms of each slab alone, for up to three pairs of endings. The values are those of the pair with the highest work of separation less the cost of its two cuts, which is the potential's less what the bare slabs gain in DFT. Band edges are those of the unstrained bulk crystals in HSE06, plus any spin–orbit shift from r²SCAN in VASP, lined up by the atoms' potentials in each slab's middle, and followed to the interface along any field there.", "check_against_measurements": {"summary": "The valence offsets were compared with published measurements on 103 pairs, whatever face was measured, and the conduction offsets on 40, many of them derived from measured gaps. They were 0.91 and 0.93 eV off (root mean square). Half of the valence offsets were within 0.38 eV, but 19 missed by over 1 eV, and the worst by 3.9 eV. Sorted afterwards, those with a face that is said to be made neutral by a partly filled plane, or with a warning of a field, did no better than predicting no change, and those with a gap of over 6 eV were about 1.2 eV off. The work and the dipole are unchecked. About a fifth of the library was added after this comparison: most of its magnets, ordered alloys and semimetals, every crystal of over 24 atoms, and those with Pr, Nd or a noble gas.", "properties": {"valence offset": {"bar": "missed, with a mean error in a change of 0.92 eV, against a bar of 0.35 and 1.76 for predicting no change", "least_change_taken_as_resolved": "0.95 eV"}, "conduction offset": {"bar": "missed, with a mean error in a change of 0.70 eV, against a bar of 0.35 and 1.42 for predicting no change", "least_change_taken_as_resolved": "0.95 eV"}}}, "known_limit": "Our DFT code often warns that a k-mesh, which is shifted off Γ, lacks the crystal's symmetry. For 107 bulk crystals with that warning, the HSE06 gaps were within 0.1 eV of VASP's. Its effect on the slabs is untested.", "warnings": ["Spin–orbit coupling may close or invert As₂Te₃'s gap, which these edges don't allow for, so they may be out by a few tenths of an eV.", "Nothing tests how far the two crystals would react in time, or whether this interface could be grown. Other faces, endings or oxygen contents can give very different values."], "substrate": {"formula": "InSe", "space_group": "P6_3/mmc", "lattice_lengths_A": [4.026, 4.026, 16.911], "face": "(0001)", "cells_in_the_ending": 1, "outer_planes_before_relaxing": "Se, In at 1.3 Å", "on_the_relaxed_bare_face": "each element's outermost atom lies at a depth of 0.0 Å for Se and 1.3 Å for In", "hse06_gap_eV": 1.12, "r2scan_rvv10_gap_without_spin_orbit_coupling_eV": 0.81, "spin_orbit_coupling_included": true, "bare_ionisation_energy_eV": 5.69, "bare_electron_affinity_eV": 4.57}, "film": {"formula": "As2Te3", "space_group": "C2/m", "lattice_lengths_A": [14.653, 4.022, 10.022], "face": "(001)", "cells_in_the_ending": 1, "outer_planes_before_relaxing": "As, Te at 1.0 Å, Te at 1.5 Å, As at 3.0 Å", "on_the_relaxed_bare_face": "each element's outermost atom lies at a depth of 0.0 Å for As and 0.8 Å for Te", "note": "The lattice lengths are the unstrained crystal's, and the bare levels the strained film's.", "hse06_gap_eV": 0.67, "r2scan_rvv10_gap_without_spin_orbit_coupling_eV": 0.57, "spin_orbit_coupling_included": true, "bare_ionisation_energy_eV": 4.88, "bare_electron_affinity_eV": 4.22}, "fit": "2 cells of As₂Te₃(001) on 4 of InSe(0001), with [010] along [11-20], in 56.1 Å² and 108 atoms; the film is strained by +0.1% and −4.8% in the plane and +1.2% along its normal", "values": {"valence_offset_eV": 0.82, "conduction_offset_eV": 0.36, "work_of_separation_J_per_m2": 0.26, "shortest_distance_across_A": 3.34, "interface_dipole_eV": 0.01, "alignment": "staggered (type II), with the lower conduction edge in InSe and the higher valence edge in As₂Te₃"}, "standard_errors": {}, "definitions": {"valence_offset_eV": "The film's valence edge less the substrate's.", "conduction_offset_eV": "The film's conduction edge less the substrate's.", "work_of_separation_J_per_m2": "The energy to part the interface into two relaxed slabs, with the film still strained.", "shortest_distance_across_A": "The shortest distance between an atom of the substrate and one of the film.", "interface_dipole_eV": "How far joining raises the film's levels against the substrate's, from where a common vacuum level puts them."}, "search": ["the learned potential PET-MAD, with D3's dispersion, relaxed 32 placings, and has a work of separation of 0.29 J/m² for this one", "InSe ends, before relaxing and in one cell of its face, in Se, In at 1.3 Å", "As₂Te₃ ends, before relaxing and in one cell of its face, in As, Te at 1.0 Å, Te at 1.5 Å, As at 3.0 Å"], "other_endings": [], "bonding": "shortest distance across 3.34 Å (As–Se, the film's atom first); contacts within 1.17 times their covalent radii and 0.7 Å of both atoms' shortest: none", "structure": {"cell_A": [[4.026, 0.0, 0.0], [0.0, 13.945, 0.0], [0.0, 0.0, 67.2]], "symbols": "Se In In Se Se In In Se Se In In Se Se In In Se Se In In Se Se In In Se Se In In Se Se In In Se Se In In Se Se In In Se Se In In Se Se In In Se As Te Te As Te Te As Te Te As As Te Te As Te Te As Te Te As As Te Te As Te Te As Te Te As As Te Te As Te Te As Te Te As As Te Te As Te Te As Te Te As As Te Te As Te Te As Te Te As", "substrate_atoms": 48, "positions_from_the_learned_potential_A": [[0.01, 2.33, 6.69], [2.02, 1.17, 7.96], [2.01, 1.16, 10.76], [0.0, 2.32, 12.02], [2.01, 1.16, 15.15], [0.0, 2.32, 16.42], [0.0, 2.32, 19.21], [2.01, 1.16, 20.48], [0.0, 2.32, 23.61], [2.01, 1.16, 24.85], [2.0, 1.13, 27.63], [4.01, 2.33, 28.87], [2.02, 5.82, 6.69], [0.01, 4.66, 7.96], [0.0, 4.65, 10.76], [2.01, 5.81, 12.02], [0.0, 4.65, 15.15], [2.01, 5.81, 16.42], [2.01, 5.81, 19.21], [0.0, 4.65, 20.48], [2.01, 5.81, 23.61], [4.02, 4.65, 24.86], [4.01, 4.67, 27.64], [2.0, 5.79, 28.96], [0.01, 9.3, 6.69], [2.02, 8.14, 7.96], [2.01, 8.13, 10.76], [0.0, 9.3, 12.02], [2.01, 8.13, 15.15], [0.0, 9.3, 16.42], [0.0, 9.3, 19.21], [2.01, 8.13, 20.48], [0.0, 9.3, 23.61], [2.01, 8.13, 24.87], [2.04, 8.11, 27.67], [0.03, 9.29, 28.96], [2.02, 12.79, 6.69], [0.01, 11.63, 7.96], [0.0, 11.62, 10.76], [2.01, 12.78, 12.02], [0.0, 11.62, 15.15], [2.01, 12.78, 16.42], [2.01, 12.78, 19.21], [0.0, 11.62, 20.48], [2.01, 12.78, 23.61], [0.0, 11.62, 24.88], [0.0, 11.64, 27.7], [2.02, 12.8, 29.0], [0.2, 0.7, 60.51], [2.22, 5.2, 59.72], [2.21, 1.7, 59.02], [0.19, 5.93, 57.72], [0.2, 3.46, 56.58], [2.21, 6.89, 55.93], [2.2, 4.4, 54.8], [2.21, 1.75, 53.33], [0.2, 5.26, 52.85], [0.2, 2.84, 51.83], [2.21, 6.65, 50.54], [2.21, 4.23, 49.54], [2.21, 0.76, 49.05], [0.19, 5.08, 47.58], [0.2, 2.61, 46.43], [2.21, 6.1, 45.85], [2.2, 3.63, 44.69], [2.21, 0.98, 43.23], [0.2, 4.48, 42.75], [0.2, 2.06, 41.72], [2.21, 5.88, 40.44], [2.21, 3.46, 39.43], [0.2, 6.97, 38.94], [0.19, 4.31, 37.47], [0.21, 1.82, 36.38], [2.21, 5.26, 35.7], [2.21, 2.77, 34.58], [2.22, 0.0, 33.37], [0.21, 3.46, 32.57], [0.21, 0.95, 31.85], [2.21, 7.68, 60.51], [0.2, 12.17, 59.72], [0.2, 8.67, 59.02], [2.2, 12.91, 57.72], [2.21, 10.43, 56.58], [0.2, 13.86, 55.93], [0.19, 11.37, 54.8], [0.2, 8.72, 53.33], [2.21, 12.23, 52.85], [2.21, 9.81, 51.83], [0.19, 13.62, 50.54], [0.2, 11.2, 49.54], [0.2, 7.74, 49.05], [2.21, 12.05, 47.58], [2.21, 9.58, 46.43], [0.2, 13.07, 45.85], [0.19, 10.6, 44.69], [0.2, 7.95, 43.23], [2.21, 11.46, 42.75], [2.21, 9.04, 41.72], [0.19, 12.85, 40.44], [0.2, 10.43, 39.43], [2.21, 13.94, 38.94], [2.21, 11.28, 37.47], [2.21, 8.8, 36.31], [0.2, 12.24, 35.72], [0.19, 9.79, 34.52], [0.19, 7.06, 33.15], [2.21, 10.56, 32.53], [2.2, 8.1, 31.69]], "relaxed_positions_A": [[0.01, 2.33, 6.69], [2.02, 1.17, 7.96], [2.01, 1.16, 10.76], [0.0, 2.32, 12.02], [2.01, 1.16, 15.15], [0.0, 2.32, 16.42], [0.0, 2.32, 19.21], [2.01, 1.16, 20.48], [0.0, 2.32, 23.61], [2.01, 1.16, 24.86], [2.0, 1.14, 27.63], [4.01, 2.35, 28.85], [2.02, 5.82, 6.69], [0.01, 4.66, 7.96], [0.0, 4.65, 10.76], [2.01, 5.81, 12.02], [0.0, 4.65, 15.15], [2.01, 5.81, 16.42], [2.01, 5.81, 19.21], [0.0, 4.65, 20.48], [2.01, 5.81, 23.61], [4.03, 4.66, 24.86], [4.02, 4.69, 27.64], [2.01, 5.8, 28.94], [0.01, 9.3, 6.69], [2.02, 8.14, 7.96], [2.01, 8.13, 10.76], [0.0, 9.3, 12.02], [2.01, 8.13, 15.15], [0.0, 9.3, 16.42], [0.0, 9.3, 19.21], [2.01, 8.13, 20.48], [0.0, 9.3, 23.61], [2.01, 8.13, 24.88], [2.03, 8.13, 27.67], [0.02, 9.31, 28.93], [2.02, 12.79, 6.69], [0.01, 11.63, 7.96], [0.0, 11.62, 10.76], [2.01, 12.78, 12.02], [0.0, 11.62, 15.15], [2.01, 12.78, 16.42], [2.01, 12.78, 19.21], [0.0, 11.62, 20.48], [2.01, 12.78, 23.61], [0.0, 11.62, 24.88], [0.01, 11.65, 27.69], [2.02, 12.8, 28.97], [0.2, 0.61, 60.52], [2.22, 5.11, 59.73], [2.21, 1.6, 59.03], [0.19, 5.84, 57.72], [0.2, 3.36, 56.58], [2.21, 6.8, 55.93], [2.2, 4.3, 54.8], [2.21, 1.65, 53.34], [0.2, 5.16, 52.86], [0.19, 2.74, 51.84], [2.21, 6.56, 50.55], [2.21, 4.13, 49.54], [2.21, 0.67, 49.05], [0.19, 4.98, 47.58], [0.2, 2.52, 46.44], [2.21, 6.01, 45.85], [2.2, 3.53, 44.7], [2.21, 0.88, 43.23], [0.2, 4.39, 42.75], [0.19, 1.97, 41.73], [2.21, 5.79, 40.44], [2.21, 3.36, 39.44], [0.2, 6.87, 38.94], [0.19, 4.21, 37.47], [0.21, 1.77, 36.3], [2.21, 5.22, 35.75], [2.21, 2.78, 34.57], [2.22, 0.03, 33.42], [0.21, 3.49, 32.57], [0.21, 0.97, 31.88], [2.21, 7.58, 60.52], [0.2, 12.08, 59.73], [0.2, 8.58, 59.03], [2.2, 12.81, 57.72], [2.21, 10.33, 56.58], [0.2, 13.77, 55.93], [0.19, 11.28, 54.8], [0.2, 8.63, 53.34], [2.21, 12.13, 52.86], [2.21, 9.71, 51.84], [0.19, 13.53, 50.55], [0.2, 11.11, 49.54], [0.2, 7.64, 49.05], [2.2, 11.96, 47.58], [2.21, 9.49, 46.44], [0.2, 12.98, 45.85], [0.19, 10.51, 44.7], [0.2, 7.86, 43.23], [2.21, 11.36, 42.75], [2.21, 8.94, 41.73], [0.19, 12.76, 40.44], [0.2, 10.34, 39.44], [2.21, 13.84, 38.94], [2.2, 11.19, 37.47], [2.2, 8.75, 36.25], [0.2, 12.18, 35.76], [0.19, 9.77, 34.53], [0.18, 7.05, 33.21], [2.2, 10.56, 32.56], [2.19, 8.09, 31.74]], "largest_force_eV_per_A": 0.015}, "run_times": ["structure search with the learned potential PET-MAD and D3 (108 atoms): 139 s on 16 vCPUs (AMD EPYC).", "r²SCAN+rVV10 potentials and edges of a bulk crystal in our DFT code, 2 runs (8 to 10 atoms): 6 to 8 s each on 16 vCPUs (AMD EPYC, Intel Xeon).", "HSE06 band edges of a bulk crystal in our DFT code, 2 runs (8 to 10 atoms): 14 to 19 s each on 16 vCPUs (AMD EPYC, Intel Xeon).", "r²SCAN+rVV10 relaxation of a slab in our DFT code, 3 runs (48 to 108 atoms): 71 to 397 s each on 16 vCPUs (AMD EPYC, Intel Xeon).", "r²SCAN+rVV10 single point of a slab in our DFT code, 3 runs (48 to 108 atoms): 48 to 207 s each on 16 vCPUs (AMD EPYC, Intel Xeon)."]}